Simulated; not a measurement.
{"property": "local vibrational modes of a defect", "host": "monoclinic ZrO₂", "formula": "ZrO2", "defect": "C on a site of O paired with C on a site of O", "symbol": "C_O–C_O", "charge": "+2", "space_group_of_the_host": "P2_1/c", "series": ["Local modes of C on a site of O paired with another defect, in monoclinic ZrO₂", "Local modes of C_O–C_O in monoclinic ZrO₂, by charge", "Local modes of C_O–C_O(+2) across hosts"], "method": "Every value is calculated by DFT, and not measured, in the plane-wave PAW program VASP 6.6.1, and is in the meta-GGA r²SCAN unless it's under another method's name. The cell has 72 sites, on the lattice of r²SCAN in our DFT code, with one mean-value k-point, a cutoff of 500 eV and the PAW files C_GW_new, O_GW_new and Zr_sv_GW. Its charge has a uniform background, and its forces no correction for that. Each run began with a rough one in PBEsol, from neutral atoms, whose mismatch in charge can set off a BRMIX warning there. The form and spin that it starts from were the lowest at this charge in HSE06, in a search of many sites, shapes and spins in our DFT code, on an earlier build, in which this charge is stable for some Fermi levels. That leaves out states whose carrier spreads into the host's bands. Such a search misses a lower form in about 4% of cases. r²SCAN relaxed that start, and moved each light atom (C#2 and C#1) by ±0.02 Å along three axes. The other force constants began as the perfect supercell's in r²SCAN, with guessed springs for new bonds. Those that a local mode needs were then calculated, by further moves along it, until at least 95% of it lay along calculated moves. That analysis is by our own code. To compare methods, the screened hybrid HSE06 and the GGAs PBEsol and RPBE were each set to relax the defect in that cell, and to move it there along the highest of those modes, up to three (only the highest of a degenerate set), allowing for a small change in their shape. All keep that one lattice. Each method's own would change its values. There is no dispersion term, spin–orbit coupling, temperature or zero-point expansion of the lattice.", "lab_check": "For modes of heavier atoms, r²SCAN passed a check against 45 measured lines in semiconductors, with none in an oxide. It found no mode for one. Its harmonic values of the rest were 2.0% off on average and 9% at worst, and its changes between defects in one host were 8% off, with the right sign in 269 of the 270 that were over 3%. HSE06 was about 2% off, and PBEsol and RPBE 3 to 4% too low. Over both H and heavier atoms, 45 isotope shifts were 4.6% off. Most of the measured lines were read in abstracts, reviews and tables, and no mode in a gap of the host's bands was among them.", "known_error": "In 95 defects in oxides, nitrides and other crystals with wide gaps, a cell of about twice this size changed local modes by 0.5% on average and 2.6% at most, but for one that relaxed otherwise. A 2×2×2 k-mesh changed those of about 120 defects by 0.2% on average and 3% at most. Harder PAW files at 950 eV changed 115 defects' modes by 0.5% on average and 7% at most. Moving every atom changed three defects' by at most 0.2%. A mode near a band's edge can count as local in one cell and not in another, and one can be missed if it's weakly localised, above all in a gap, or if it lies mostly on a displaced neighbour. Under 1,000 cm⁻¹ HSE06's values, which come from its forces, are now and then rough. ", "definitions": "A local mode here lies outside the perfect crystal's phonon bands (over 1% above their top, or in a gap and 2.5% clear of them), and has at least 30% of its kinetic energy on the light atoms and their neighbours. The defect's other atoms may have modes of their own, which are given apart, and only where they were calculated and lie over 2% above the bands. The point group is that of the atoms within about 3 Å of the defect, to 0.05 Å. Modes that it makes degenerate are given as one, at their mean, since the cell's shape and its k-points can split them, and can lower the point group too. Wavenumbers are harmonic unless they're called anharmonic, and are for each element's commonest isotope. Whether a mode shows in infrared absorption or Raman scattering isn't calculated. A light atom's force constants and own wavenumbers are with every other atom held, along its three principal axes, and aren't lines of a spectrum. Its quartiles are those of the wavenumbers among which its kinetic energy along that axis is shared once all atoms move. Inside the host's bands these are rough, since they rest mostly on the perfect crystal's force constants, and are no sharp lines. A small v is a vacancy.", "notes": ["In the search r²SCAN preferred a somewhat different structure, so in r²SCAN this one may be metastable.", "In its shape's description a list of an atom's neighbours stops at twelve, so more can lie within its range of lengths."], "structure_in_r²SCAN": {"shape": "One C lies between the sites, with 1 C at 1.25 Å, 4 Zr at 2.36 to 2.98 Å and 6 O at 2.60 to 2.95 Å. One C lies 0.94 Å from a 3-fold site of O, with 1 C at 1.25 Å, 4 Zr at 2.40 to 2.95 Å and 7 O at 2.64 to 2.99 Å. Those two atoms are 1.25 Å apart.", "point_group": "C1", "atoms_Å": {"C#1": "0.000 0.000 0.000", "C#2": "-0.234 1.176 -0.346", "Zr#3": "2.066 0.737 -0.873", "Zr#4": "-1.268 3.353 -0.279", "Zr#5": "-1.360 -1.985 -0.367", "Zr#6": "-0.807 1.009 -3.006", "Zr#7": "1.307 -1.518 1.910"}, "largest_force_left_eV/Å": 0.003}, "electrons_in_r²SCAN": {"net_spin_μB": 0, "least_gap_within_one_spin_at_the_k_point_eV": 3.27, "energies_of_other_net_spins_above_it_unrelaxed_eV": {"2 μB": 3.04}}, "top_of_the_host's_phonon_bands_in_r²SCAN": "806 cm⁻¹, from the force constants of a perfect cell of 144 sites. Those lack the long-range field of the longest longitudinal optical waves, which may lie higher, or in a gap. Without that field a gap among the optical bands can also close, and a mode in it then isn't listed.", "local_modes": [{"r²SCAN_wavenumber_cm⁻¹": 1913, "degeneracy": 1, "lies": "137% above the host's phonon bands", "motion": "It mainly stretches C#1–C#2.", "shares_of_its_kinetic_energy": {"C#2": 0.5, "C#1": 0.5}, "moves_for_a_longest_of_1": {"C#1": "0.18 -0.94 0.27", "C#2": "-0.19 0.94 -0.28"}, "changes_of_bonds_with_those_moves": {"C#1–C#2": 1.99, "C#2–Zr#3": 0.3, "C#2–Zr#4": -0.93, "C#2–Zr#6": -0.25, "C#1–Zr#3": 0.24, "C#1–Zr#5": -0.63, "C#1–Zr#7": -0.78}, "isotopes_in_r²SCAN": [{"change": "¹³C in place of ¹²C at C#2 and C#1", "wavenumber_cm⁻¹": 1838, "shift_cm⁻¹": -75.3}], "by_method_cm⁻¹": {"r²SCAN": 1913, "HSE06": 1960, "PBEsol": 1852, "RPBE": 1861}, "methods'_range_as_%_of_their_mean": 5.7}], "light_atoms_in_r²SCAN": [{"atom": "C#2", "neighbours_Å": {"C#1": 1.248, "Zr#3": 2.4, "Zr#4": 2.412, "Zr#6": 2.726}, "principal_axes": [{"axis": "-0.20 0.94 -0.27", "force_constant_eV/Å²": 83.4, "own_wavenumber_cm⁻¹": 1375, "quartiles_cm⁻¹": [280, 1910, 1910]}, {"axis": "0.97 0.15 -0.19", "force_constant_eV/Å²": 8.34, "own_wavenumber_cm⁻¹": 435, "quartiles_cm⁻¹": [400, 410, 480]}, {"axis": "0.14 0.30 0.94", "force_constant_eV/Å²": 6.36, "own_wavenumber_cm⁻¹": 380, "quartiles_cm⁻¹": [300, 400, 430]}]}, {"atom": "C#1", "neighbours_Å": {"C#2": 1.248, "Zr#3": 2.361, "Zr#5": 2.434, "Zr#7": 2.768}, "principal_axes": [{"axis": "-0.16 0.95 -0.26", "force_constant_eV/Å²": 82.1, "own_wavenumber_cm⁻¹": 1364, "quartiles_cm⁻¹": [280, 670, 1910]}, {"axis": "0.93 0.06 -0.35", "force_constant_eV/Å²": 9.87, "own_wavenumber_cm⁻¹": 473, "quartiles_cm⁻¹": [430, 480, 510]}, {"axis": "0.32 0.30 0.90", "force_constant_eV/Å²": 5.21, "own_wavenumber_cm⁻¹": 344, "quartiles_cm⁻¹": [210, 350, 410]}]}], "bonds_by_method_Å": {"C#1–C#2": {"r²SCAN": 1.248, "HSE06": 1.243, "PBEsol": 1.26, "RPBE": 1.259}}, "host_crystal": {"primitive_cell_Å": ["5.1534 0.0000 -0.0098", "0.0000 5.2249 0.0000", "-0.8617 0.0000 5.2606"], "supercell_matrices": {"72 sites": [[-1, 1, 1], [-1, -1, 1], [1, 0, 2]]}}, "run_times": ["r²SCAN relaxation, force constants and local modes, in VASP, in the small cell (72 atoms): 1,829 s on 16 vCPUs (AMD EPYC).", "HSE06 relaxation and displacements, in VASP, in the small cell (72 atoms): 2,374 s on 32 vCPUs (AMD EPYC).", "PBEsol relaxation and displacements, in VASP, in the small cell (72 atoms): 361 s on 16 vCPUs (AMD EPYC).", "RPBE relaxation and displacements, in VASP, in the small cell (72 atoms): 359 s on 16 vCPUs (Intel Xeon).", "r²SCAN single point at another spin, in VASP, in the small cell (72 atoms): 166 s on 16 vCPUs (AMD EPYC)."]}